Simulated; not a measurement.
{"property": "nucleation of a metal on a surface: a small cluster", "metal": "Ru", "atoms": 2, "substrate": "bare Si₀.₅Ge₀.₅(100), with buckled dimers (p(2×2))", "series": ["Ru clusters on bare Si₀.₅Ge₀.₅(100), with buckled dimers (p(2×2)), by the number of atoms", "Clusters of 2 atoms on bare Si₀.₅Ge₀.₅(100), with buckled dimers (p(2×2)), by the metal", "Clusters of 2 Ru atoms, by the substrate"], "slab": "The slab was cut from the bulk crystal, with 7 atomic layers and an H-capped back. The lowest 2 layers and their H are held. Its cell has 72 atoms. The alloy is one random arrangement, with each layer half Ge and every dimer Si–Ge, whereas Ge gathers at a real face.", "method": "Plane-wave PAW DFT, with a dipole correction, a 2×2 k-mesh shifted off Γ and 0.03 eV of Gaussian smearing, from which the energies are extrapolated to none. r²SCAN+rVV10 (cutoff 510 eV) chose the structures. PBEsol (510 eV) and rev-vdW-DF2 (510 eV) relaxed those again wherever they give a value, with no wider search. All are on r²SCAN+rVV10's lattice. HSE06+D3(BJ) (510 eV) gives single points on r²SCAN+rVV10's structures. In the DFT code each final energy had a search for lower electronic states with collinear spins, which doesn't try every magnetic order. There is no spin–orbit, zero-point or thermal term, and no vibrations were calculated. The free atom is in each method's lowest state, which needn't be the real atom's.", "search": "The learned potentials PET-MAD-S v1.6.0 and PET-OMat-S v1.0.0 (with D3) and a third one relaxed 486 random, grown and altered starts, some of them as deep as the lone adatom, and any that split or came within 4.3 Å of its periodic image was dropped. r²SCAN+rVV10 at 450 eV on a 1×1 k-mesh shifted off Γ began to relax 16 of their low structures, and went on with 6, of which 2 had the full settings. A potential also chose some of the relaxations' steps, but every structure here ends on DFT's own forces (at most 0.06 eV/Å, or 0.08 in the other relaxed methods). The lone adatom was relaxed from a structure that another search had found.", "definitions": "On the learned potentials most of this metal's clusters break bonds of this surface, so flat and heaped ones aren't compared. The energies are of the lowest structure that was met by relaxing clusters onto the surface, and include any reaction, so the binding against free atoms is only a lower bound. A positive binding is a gain.", "known_errors": "This method missed our own marks against measurements. In r²SCAN+rVV10, dimers' binding on metals had a median error of 47% (0.09 eV; always guessing the measured median gives 34%), too strong in 6 of 14, with the right sign in 10 of 11 changes over 0.1 eV. Lone atoms' binding, nearly all on metals, had a median error of 26% (0.53 eV; always guessing the measured median gives 15%), too strong in 21 of 26, with the right sign in 48 of 62 changes over 0.1 eV. Whether the flat cluster of six is the lower gave the observed wetting in 50 of 59 pairs, and wrongly said 'wets' in 9 and 'does not wet' in 0, while guessing that metals alone are wetted gets 50. No nitride, silica or passivated face was among these. A search of twice the effort from another seed, on 5 random pairs of this sort, ended over 0.1 eV lower for 3 of 10 structures and as much higher for 1 (by at most 0.6 eV, or 4% of that one's binding against free atoms).", "doubts": ["Some of these results are doubtful; see the notes after them."], "energies_eV": {"binding per atom, against lone adatoms": {"r²SCAN+rVV10": -0.53, "PBEsol": -0.55, "rev-vdW-DF2": -0.39, "HSE06+D3(BJ)": -0.54}, "energy per atom over the bulk metal": {"r²SCAN+rVV10": 0.43, "PBEsol": 0.26, "rev-vdW-DF2": 0.47}, "binding per atom, against free atoms": {"r²SCAN+rVV10": 6.24, "PBEsol": 7.51, "rev-vdW-DF2": 6.69, "HSE06+D3(BJ)": 5.51}}, "agreement_on_the_sign": {"binding per atom, against lone adatoms": "all 4 methods agree"}, "structures_in_r²SCAN+rVV10": {"surface_cell_ang": [[11.07, 0.0], [0.0, 11.07]], "lowest": {"shape": "a line", "distances_between_neighbours_ang": [2.72], "each_atom's_nearest_in_the_slab_ang": ["Si 2.33, Ge 2.42, Si 2.45, Si 2.47, Si 2.52, Ge 2.63", "Ge 2.38, Ge 2.40, Ge 2.42, Si 2.50, Si 2.57, Ge 2.66"], "heights_over_the_clean_slab's_highest_atom_but_H_ang": [-2.05, -1.58], "slab_bonds_parted": {"Ge–Ge": 2, "Ge–Si": 1}, "largest_move_of_a_slab_atom_but_H_ang": 2.28, "bader_charge_e": -1.11, "atoms'_Hirshfeld_moments_muB": [0.0, 0.0], "moment_of_the_cell_muB": 0.0, "highest_filled_and_lowest_empty_level_on_the_mesh_from_the_vacuum_eV": [-4.87, -4.5], "binding_within_the_cluster_lifted_off_and_frozen_eV": 1.84, "binding_of_that_frozen_cluster_to_the_slab_eV": 10.63, "distance_to_its_periodic_image_ang": 8.5, "atoms_from_its_middle_ang": ["Ru -1.32 0.24 -0.24", "Ru 1.32 -0.24 0.24"], "nearest_slab_atoms_ang": ["Si -2.73 -1.50 -0.90", "Ge 0.73 1.77 -0.90", "Ge 1.99 -0.08 2.53", "Ge 3.20 -1.11 -1.01", "Ge -1.04 0.30 -2.64", "Si -0.46 -2.01 0.21", "Si -3.74 0.44 0.22", "Si -0.50 -0.48 2.04", "Ge 2.49 1.94 1.19", "Ge -1.32 2.85 0.43", "Ge -2.32 1.30 2.08"]}}, "states_in_HSE06+D3(BJ)": {"lowest": {"moment_of_the_cell_muB": 0.0, "highest_filled_and_lowest_empty_level_on_the_mesh_from_the_vacuum_eV": [-4.89, -4.29]}, "clean slab": {"band_edges_from_the_vacuum_on_a_2x2_mesh_through_Gamma_eV": [-5.41, -4.6]}}, "lone_adatom": {"binding_against_the_free_atom_eV": {"r²SCAN+rVV10": 6.77, "PBEsol": 8.07, "rev-vdW-DF2": 7.08, "HSE06+D3(BJ)": 6.05}, "in_r²SCAN+rVV10": {"each_atom's_nearest_in_the_slab_ang": ["Si 2.32, Si 2.43, Si 2.45, Ge 2.53, Si 2.56, Ge 2.56"], "heights_over_the_clean_slab's_highest_atom_but_H_ang": [-2.03], "slab_bonds_parted": {"Ge–Si": 1}, "largest_move_of_a_slab_atom_but_H_ang": 1.06, "bader_charge_e": -0.7, "atoms'_Hirshfeld_moments_muB": [0.0], "moment_of_the_cell_muB": 0.0, "highest_filled_and_lowest_empty_level_on_the_mesh_from_the_vacuum_eV": [-4.88, -4.59]}}, "free_atom's_unpaired_electrons": {"r²SCAN+rVV10": 4.0, "PBEsol": 4.0, "rev-vdW-DF2": 4.0, "HSE06+D3(BJ)": 4.0}, "bulk_metal_cohesive_energy_eV": {"r²SCAN+rVV10": 6.67, "PBEsol": 7.77, "rev-vdW-DF2": 7.16}, "clean_slab_in_r²SCAN+rVV10": {"band_edges_from_the_vacuum_on_a_2x2_mesh_through_Gamma_eV": [-5.27, -4.82]}, "notes_on_the_results": {"doubts": ["The lone adatom lies 2.0 Å below the slab's highest atom but H, and so in the surface or a hollow of it.", "An atom of the lowest cluster lies 2.0 Å below the slab's highest atom but H, and so in the surface or a hollow of it.", "The cluster that the energies use lies wholly beneath the slab's top layer, so they say nothing of how the metal binds to this surface or wets it.", "On the learned potentials, bonds of the slab parted under 97% of the clusters of four that were let down on it. Such structures are many, so a lower one may well have been missed, for the lone adatom too.", "The program questioned the state or energy of the lone adatom in HSE06+D3(BJ) (dispersion_reference_change) and the clean slab in HSE06+D3(BJ) (dispersion_reference_change)."]}, "run_times": ["relaxations with a learned potential, and not DFT, 3 runs (73 to 74 atoms): 7 to 12 s each on one shared H100.", "search for a cluster's structures on the learned potential PET-MAD-S v1.6.0, 2 runs (73 to 74 atoms): 183 to 946 s each on 8 vCPUs (AMD EPYC, Intel Xeon).", "search for a cluster's structures on the learned potential PET-OMat-S v1.0.0, 2 runs (73 to 74 atoms): 241 to 522 s each on 8 vCPUs (AMD EPYC).", "r²SCAN+rVV10 points of a first look at a cluster, in the DFT code, 10 runs (73 to 74 atoms): 177 to 614 s each on 8 vCPUs (AMD EPYC, AMD EPYC 9755, Intel Xeon).", "r²SCAN+rVV10 points of a first look at a cluster (first steps chosen on PET-MAD-S v1.6.0, corrected to them), in the DFT code, 2 runs (73 to 74 atoms): 178 to 576 s each on 8 vCPUs (AMD EPYC 9755, Intel Xeon).", "r²SCAN+rVV10 points of a first look at a cluster (first steps chosen on PET-OMat-S v1.0.0, corrected to them), in the DFT code, 4 runs (73 to 74 atoms): 158 to 1,280 s each on 8 vCPUs (AMD EPYC 9755, Intel Xeon).", "r²SCAN+rVV10 points that relax a cluster (first steps chosen on PET-MAD-S v1.6.0, corrected to them), in the DFT code (74 atoms): 50 s on 8 vCPUs (AMD EPYC).", "r²SCAN+rVV10 points that relax a cluster, in the DFT code, 6 runs (73 to 74 atoms): 19 to 96 s each on 8 vCPUs (AMD EPYC, AMD EPYC 9755, Intel Xeon).", "r²SCAN+rVV10 points that relax a cluster, with the search for lower states (first steps chosen on PET-MAD-S v1.6.0, corrected to them), in the DFT code (74 atoms): 466 s on 16 vCPUs (Intel Xeon).", "search for a cluster's structures at the lone adatom's depth, on the learned potential PET-MAD-S v1.6.0, 2 runs (74 atoms): 74 to 81 s each on 16 vCPUs (AMD EPYC).", "search for a cluster's structures at the lone adatom's depth, on the learned potential PET-OMat-S v1.0.0, 2 runs (74 atoms): 60 to 73 s each on 16 vCPUs (AMD EPYC).", "r²SCAN+rVV10 points of a first look at a cluster (first steps chosen on PET-MAD-S v1.6.0, corrected to them), in the DFT code, 4 runs (74 atoms): 29 to 37 s each on one H100.", "r²SCAN+rVV10 points of a first look at a cluster (first steps chosen on PET-OMat-S v1.0.0, corrected to them), in the DFT code, 4 runs (74 atoms): 22 to 33 s each on one H100.", "r²SCAN+rVV10 points that relax a cluster (first steps chosen on PET-OMat-S v1.0.0, corrected to them), in the DFT code (74 atoms): 18 s on one H100.", "r²SCAN+rVV10 points that relax a cluster (first steps chosen on PET-MAD-S v1.6.0, corrected to them), in the DFT code (74 atoms): 20 s on one H100.", "r²SCAN+rVV10 points that relax a cluster, with the search for lower states (first steps chosen on PET-OMat-S v1.0.0, corrected to them), in the DFT code (74 atoms): 33 s on one H100.", "PBEsol points that relax a cluster, with the search for lower states (first steps chosen on PET-OMat-S v1.0.0, corrected to them), in the DFT code (74 atoms): 23 s on one H100.", "rev-vdW-DF2 points that relax a cluster, with the search for lower states (first steps chosen on PET-OMat-S v1.0.0, corrected to them), in the DFT code (74 atoms): 28 s on one H100.", "HSE06+D3(BJ) single point of a cluster on its slab, with the search for lower states, in the DFT code, 3 runs (73 to 74 atoms): 43 to 54 s each on one H100.", "r²SCAN+rVV10 single points of a cluster lifted off its slab, with the search for lower states, in the DFT code (2 atoms): 14 s on one H100.", "r²SCAN+rVV10 relaxation of a clean slab (72 atoms): 139 s on 16 vCPUs (AMD EPYC).", "test of whether clusters break a slab's bonds, on the learned potential PET-MAD-S v1.6.0 (76 atoms): 171 s on 4 vCPUs (AMD EPYC).", "test of whether clusters break a slab's bonds, on the learned potential PET-OMat-S v1.0.0 (76 atoms): 122 s on 4 vCPUs (AMD EPYC).", "drawing of a cluster's random starts, 5 runs (73 to 75 atoms): 2 to 3 s each on 4 vCPUs (AMD EPYC, Intel Xeon).", "r²SCAN+rVV10 points that relax a cluster (first steps chosen on PET-OMat-S v1.0.0, corrected to them), in the DFT code (73 atoms): 118 s on 8 vCPUs (Intel Xeon).", "r²SCAN+rVV10 points that relax a cluster, with the search for lower states, in the DFT code, 2 runs (73 atoms): 242 to 495 s each on 16 vCPUs (AMD EPYC, AMD EPYC 9755).", "PBEsol relaxation of a clean slab, 2 runs (72 atoms): 73 to 174 s each on 16 vCPUs (AMD EPYC, Intel Xeon 6975P-C).", "PBEsol points that relax a cluster, with the search for lower states, in the DFT code (73 atoms): 137 s on 16 vCPUs (AMD EPYC).", "rev-vdW-DF2 relaxation of a clean slab, 2 runs (72 atoms): 48 to 114 s each on 16 vCPUs (AMD EPYC).", "rev-vdW-DF2 points that relax a cluster, with the search for lower states, in the DFT code (73 atoms): 290 s on 16 vCPUs (Intel Xeon 6975P-C).", "r²SCAN+rVV10 points that relax a cluster, with the search for lower states, in the DFT code (73 atoms): 24 s on one H100.", "PBEsol points that relax a cluster, with the search for lower states, in the DFT code (73 atoms): 20 s on one H100.", "rev-vdW-DF2 points that relax a cluster, with the search for lower states, in the DFT code (73 atoms): 24 s on one H100.", "r²SCAN+rVV10 single point of a clean slab, with the search for lower states, in the DFT code (72 atoms): 345 s on 16 vCPUs (Intel Xeon).", "r²SCAN+rVV10 states of a free atom in the DFT code (1 atoms): 43 s on 8 vCPUs (AMD EPYC).", "r²SCAN+rVV10 relaxation of a bulk metal in the DFT code (2 atoms): 17 s on 8 vCPUs (AMD EPYC).", "r²SCAN+rVV10 single point of a clean slab, for its band edges, in the DFT code (72 atoms): 17 s on 32 vCPUs (Intel Xeon).", "PBEsol single point of a clean slab, with the search for lower states, in the DFT code (72 atoms): 127 s on 16 vCPUs (Intel Xeon).", "PBEsol states of a free atom in the DFT code (1 atoms): 14 s on 8 vCPUs (AMD EPYC).", "PBEsol relaxation of a bulk metal in the DFT code (2 atoms): 10 s on 8 vCPUs (AMD EPYC).", "rev-vdW-DF2 single point of a clean slab, with the search for lower states, in the DFT code (72 atoms): 107 s on 16 vCPUs (AMD EPYC).", "rev-vdW-DF2 states of a free atom in the DFT code (1 atoms): 30 s on 8 vCPUs (AMD EPYC).", "rev-vdW-DF2 relaxation of a bulk metal in the DFT code (2 atoms): 11 s on 8 vCPUs (AMD EPYC).", "HSE06+D3(BJ) single point of a clean slab, with the search for lower states, in the DFT code (72 atoms): 817 s on 32 vCPUs (Intel Xeon).", "HSE06+D3(BJ) states of a free atom in the DFT code (1 atoms): 48 s on 8 vCPUs (AMD EPYC).", "HSE06+D3(BJ) single point of a clean slab, for its band edges, in the DFT code (72 atoms): 75 s on 32 vCPUs (Intel Xeon)."]}